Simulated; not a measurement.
{"formula": "Cu2CrTi3S8", "space_group": "R-3m", "property": "magnetic ground state among collinear orders", "method": {"name": "r²SCAN", "program": "dft", "known_error": "On metals of V to Ni other than oxides and halides in our tests, it told rightly whether a magnet has a net moment or is an antiferromagnet in 82 of 96, made strong magnets' net moments 14% too large on average, and gave moments to 13 of 22 that have no magnetic order. Its competing phases and elements may have used any of our builds. Put on one zero, their energies agreed within 0.13 meV per atom in nine of ten, but about one magnetic run in fifty ended in another state."}, "notes": ["The moments are spins alone, and a site's is that within a sphere whose radius is about 0.4 of its atom's shortest bond.", "The polarisation is averaged over about 0.1 eV.", "Moments that are too large can reverse the polarisation's sign, as they do in iron.", "In our tests r²SCAN made most magnetic metals' net moments too large, a few by over half. A weak moment can be several times too large, and even a large one may not be real.", "Without a U, r²SCAN can turn an insulating sulfide or selenide with moments into a metal, as r²SCAN did GaV₄S₈ in our tests, though most such metals had no gap in HSE06 either."], "caution": "Some of these results are doubtful; see the notes after them.", "structure": {"cell": {"a": 7.005, "c": 17.423}, "sites": [["Cu", "6c", 0, 0, 0.3742], ["Cr", "3a", 0, 0, 0], ["Ti", "9d", 0.5, 0, 0.5], ["S", "6c", 0, 0, 0.2455], ["S", "18h", 0.1587, 0.8413, 0.0843]], "relaxed_in": "r²SCAN", "starting_structure": "a guess, made by putting other elements into another crystal's structure, and relaxing or resizing it with learned potentials"}, "values": {"magnetic_order": "ferrimagnetic", "kind_of_order_is_decided_in_this_method": false, "net_moment_μB_per_formula_unit": 0.7, "magnetisation_T": 0.033, "site_moments_μB": {"Cr": [2.71, -2.71], "Ti": 0.19}, "spin_polarisation_at_fermi_level_percent": 40, "list_of_orders": [{"order": "the ground state's order (spins opposed in none of the Cr–Cr pairs at 7.00 Å and all at 7.08 Å)", "energy_meV_per_magnetic_atom": -0.2}, {"order": "parallel spins", "energy_meV_per_magnetic_atom": 0}, {"order": "spins opposed in 2/3 of the Cr–Cr pairs at 7.00 Å and 2/3 at 7.08 Å", "energy_meV_per_magnetic_atom": 2.0}, {"order": "spins opposed in 2/3 of the Cr–Cr pairs at 7.00 Å and 1/3 at 7.08 Å", "energy_meV_per_magnetic_atom": 3.6}]}, "ground_state": {"method": "r²SCAN", "program": "dft", "energy_above_hull_meV_per_atom": 2}, "notes_on_the_results": {"notes": ["By their coarse meshes of k-points, the list's energies can be several meV off.", "The magnetic order is undecided, since the lowest states are too close to rank with confidence. One of them has a net moment of 2.1 μB per formula unit, and the values are for another. Spins are parallel out to 7.00 Å, and opposed in all of the Cr–Cr pairs at 7.08 Å and in all at 9.96 Å.", "This is the lowest state found from seven collinear starts. The list's distances and energies, per Cr, are from rougher runs with fewer k-points, on the structure relaxed from parallel spins. With the full k-points, and relaxed only where that promised a gain, this state lies 1.3 meV per Cr below parallel spins. Relaxing this order promised next to no gain, so its structure is the one to which the parallel start relaxed. The list leaves out the state without moments, which lies at +1934."]}}